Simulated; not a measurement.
{"property": "segregation of a dopant, solute or vacancy to a planar fault", "host": "IrAl", "host_structure": "B2", "fault": "antiphase boundary on (1 1 0), with a shift of 1/2[1 -1 1]", "guest": "Ni on a site of Ir", "series": ["Guests on sites of Ir at the antiphase boundary on (1 1 0), with a shift of 1/2[1 -1 1] in B2 IrAl"], "definition": "A segregation energy is that of the cell with the guest at a site, less that with it at the reference, 11.7 Å from the fault's middle. A negative one means that the fault binds the guest. As the clean fault relaxed, its two sides moved 0.7 Å sideways from the ideal structure's.", "method": "r²SCAN, with plane waves and PAW, in a fixed periodic cell of 132 sites, in which the faults lie 23 Å apart and the guest 8.5 Å from its images. The learned potential PET-MAD, which knows no charge, relaxed 15 starts, with the guest or its neighbours pushed off each site. r²SCAN relaxed every atom, from each ideal site, keeping each start's symmetry. The plane waves faded out smoothly about a cutoff of 570 eV, with Gaussian smearing of 0.2 eV, and energies are taken to zero width. It was relaxed on 3×3×1 k-points, and its energy is on 9×8×2. The DFT code's search for lower electronic states ran on each final structure, on the coarser mesh, and included magnetic ones. PBEsol and RPBE repeated the main sites as single points on r²SCAN's structures, at 360 and 360 eV. The structures were scaled by 0.999 for PBEsol and 1.013 for RPBE, which brings the pure host to that functional's own volume. There is no spin–orbit coupling, and no vibration or temperature. Neighbours are listed out to 3.16 Å, or to 1.22 times the nearest one's distance if that is more.", "known_errors": "These segregation energies haven't been checked against measurements. Wider or longer cells, or denser k-meshes, moved the energies of ten substitutional solutes in nonmagnetic elemental metals by 0.005 eV (5%) on average, and at most by 0.02. Larger cells weren't tried in compounds. A search with three times the starts and no symmetry changed one of 13 cases drawn at random, none of them an interstitial, by over 0.01 eV. That was Ni in TiN, by 0.06, which can leave its site in several directions. A metal's expansion is an estimate, corrected by the finer mesh's stress and a guessed stiffness, and can differ by 0.05 Å from its relaxed structure's.", "doubts": ["Some of these results are doubtful; see the notes after them."], "segregation_energy_on_the_site_nearest_the_fault's_middle_eV": {"r2SCAN": -0.303, "PBEsol": -0.314, "RPBE": -0.294}, "agreement": "The methods agree on the sign. They span 0.02, or 7% of their mean size.", "sites": [{"height_ang": 1.15, "segregation_energy_eV": {"r2SCAN": -0.303, "PBEsol": -0.314, "RPBE": -0.294}, "r2SCAN": {"without_the_guest": {"neighbours_ang": "2 Al at 2.535, 1 Al at 2.554, 2 Al at 2.563, 2 Al at 2.625, 1 Ir at 2.917, 4 Ir at 2.994, 1 Ir at 3.076", "bader_charge_e": -2.39}, "neighbours_ang": "2 Al at 2.500, 3 Al at 2.563, 2 Al at 2.601, 1 Ir at 2.892, 1 Ir at 2.947, 1 Ir at 2.952, 2 Ir at 2.997, 1 Ir at 3.014", "move_off_the_site_ang": 0.03, "bader_charge_e": -0.98, "segregation_on_the_coarser_mesh_eV": -0.404}}, {"height_ang": 3.26, "segregation_energy_eV": {"r2SCAN": 0.08, "PBEsol": 0.049, "RPBE": 0.034}, "r2SCAN": {"without_the_guest": {"neighbours_ang": "2 Al at 2.547, 2 Al at 2.590, 2 Al at 2.597, 2 Al at 2.670, 1 Ir at 2.917, 1 Ir at 2.967, 3 Ir at 2.994, 1 Ir at 3.076", "bader_charge_e": -2.28}, "neighbours_ang": "2 Al at 2.518, 2 Al at 2.569, 2 Al at 2.577, 2 Al at 2.652, 1 Ir at 2.878, 1 Ir at 2.951, 3 Ir at 2.974, 1 Ir at 3.074", "move_off_the_site_ang": 0.01, "bader_charge_e": -0.85, "segregation_on_the_coarser_mesh_eV": -0.026}}, {"height_ang": 5.36, "segregation_energy_eV": {"r2SCAN": 0.186}, "r2SCAN": {"without_the_guest": {"neighbours_ang": "2 Al at 2.567, 4 Al at 2.593, 2 Al at 2.641, 1 Ir at 2.967, 1 Ir at 2.980, 4 Ir at 2.994", "bader_charge_e": -2.27}, "neighbours_ang": "2 Al at 2.537, 2 Al at 2.549, 2 Al at 2.567, 2 Al at 2.593, 1 Ir at 2.942, 3 Ir at 2.981, 2 Ir at 2.992", "move_off_the_site_ang": 0.02, "bader_charge_e": -0.89, "moment_muB": 0.32, "segregation_on_the_coarser_mesh_eV": 0.132}}, {"height_ang": 9.58, "segregation_energy_eV": {"r2SCAN": 0.031}, "r2SCAN": {"without_the_guest": {"neighbours_ang": "4 Al at 2.590, 2 Al at 2.593, 2 Al at 2.604, 2 Ir at 2.986, 4 Ir at 2.993", "bader_charge_e": -2.31}, "neighbours_ang": "6 Al at 2.543, 2 Al at 2.548, 3 Ir at 2.982, 1 Ir at 2.990, 2 Ir at 3.003", "move_off_the_site_ang": 0.01, "bader_charge_e": -0.94, "moment_muB": 0.53, "segregation_on_the_coarser_mesh_eV": 0.026}}, {"height_ang": 11.69, "role": "the reference", "stands_at_eV": 0.0, "r2SCAN": {"without_the_guest": {"neighbours_ang": "8 Al at 2.594, 2 Ir at 2.987, 4 Ir at 2.993", "bader_charge_e": -2.31}, "neighbours_ang": "8 Al at 2.542, 2 Ir at 2.984, 4 Ir at 2.997", "move_off_the_site_ang": 0.0, "bader_charge_e": -0.94, "moment_muB": 0.53}}], "relaxation_volume_at_the_reference_from_the_cell's_pressure_r2SCAN_ang3": -2.5, "clean_fault_r2SCAN": {"energy_mJ_per_m2": 576, "expansion_along_the_normal_ang": 0.19, "volume_for_each_site_ang3": 13.52}, "perfect_crystal_r2SCAN": {"space_group": "Pm-3m (221)", "unstrained_cell_to_which_the_indices_refer": {"a_ang": 2.994, "b_ang": 2.994, "c_ang": 2.994, "alpha": 90.0, "beta": 90.0, "gamma": 90.0}, "bulk_modulus_at_fixed_shape_and_sites_GPa": 250}, "structures_r2SCAN": {"about": "The atoms are those nearest the guest, in Å from it, with z along the fault's normal.", "cell_ang": [[0.0, 8.467, 0.0], [-8.981, 0.0, 0.0], [-1.497, 0.723, 23.471]], "at_a_height_of_1.15_ang": ["Ni 0.000 0.000 0.000", "Al 1.483 -0.088 2.011", "Al -1.485 -0.088 2.011", "Al -0.004 1.131 -2.299", "Al -1.498 2.079 -0.070", "Al 1.496 2.080 -0.070", "Al 1.498 -2.123 -0.084", "Al -1.501 -2.123 -0.084", "Ir -0.001 2.008 2.082", "Ir 1.491 -0.973 -2.348", "Ir -1.500 -0.973 -2.348", "Ir 2.996 0.023 0.002", "Ir -2.998 0.023 0.004", "Ir -0.001 -2.175 2.087", "Al -0.004 -3.059 -2.280", "Al 2.996 1.158 -2.283", "Al -3.004 1.157 -2.282", "Ir 2.989 2.026 2.117", "Ir -2.992 2.026 2.117", "Ir -0.001 -0.105 4.206", "Ir -0.001 -4.207 -0.004", "Ir 1.475 3.221 -2.357", "Ir -1.483 3.220 -2.357", "Ir 2.991 -2.203 2.116", "Ir -2.993 -2.203 2.116", "Al -0.004 -0.883 -4.407"], "at_the_reference": ["Ni 0.000 0.000 0.000", "Al -1.466 -0.002 2.076", "Al -1.465 0.002 -2.076", "Al 1.465 -0.002 2.076", "Al 1.466 0.002 -2.076", "Al -1.465 2.080 0.000", "Al -1.465 -2.080 0.000", "Al 1.465 2.080 0.000", "Al 1.465 -2.080 0.000", "Ir 2.984 0.000 0.000", "Ir -2.984 0.000 0.000", "Ir 0.000 -2.121 -2.114", "Ir 0.000 2.121 2.114", "Ir 0.000 2.124 -2.116", "Ir 0.000 -2.124 2.116", "Ir 0.001 0.005 -4.211", "Ir -0.001 -0.005 4.211", "Ir -2.990 2.115 2.107", "Ir 2.990 -2.115 -2.107", "Ir 2.990 2.114 2.107", "Ir -2.990 -2.114 -2.107", "Ir -2.990 -2.117 2.107", "Ir 2.990 2.117 -2.107", "Ir -2.990 2.117 -2.106", "Ir 2.990 -2.117 2.106", "Ir 0.000 -4.234 0.000"]}, "notes_on_the_results": {"doubts": ["The two farthest sites differ by 0.031 eV, or 10% of the largest energy near the fault, so the reference is that uncertain."]}, "run_times": ["r²SCAN relaxation of the perfect crystal, in the DFT code (2 atoms): 17 s on 8 vCPUs (AMD EPYC).", "a search of a boundary's structures on the learned potential PET-MAD (22 atoms): 32 s on 16 vCPUs (AMD EPYC).", "r²SCAN relaxation of a fault, with single points of it and of the perfect crystal, in the DFT code (22 atoms): 722 s on 16 vCPUs (AMD EPYC).", "a search of a guest's sites and forms on the learned potential PET-MAD (132 atoms): 48 s on 16 vCPUs (AMD EPYC).", "r²SCAN runs of the wide cell without a guest, in the DFT code, 2 runs (132 atoms): 558 to 1,190 s each on 16 vCPUs (AMD EPYC 9755, Intel Xeon).", "r²SCAN relaxation and single point of a guest at one site, in the DFT code, 4 runs (132 atoms): 746 to 5,498 s each on 32 vCPUs (AMD EPYC, AMD EPYC 9755, Intel Xeon).", "r²SCAN relaxation and single point of a guest at one site, in the DFT code (132 atoms): 179 s on one H100.", "PBEsol search for the perfect crystal's volume, in the DFT code (2 atoms): 5 s on 8 vCPUs (AMD EPYC).", "PBEsol single points on r²SCAN's structures, in the DFT code, 3 runs (132 atoms): 1,132 to 2,196 s each on 16 vCPUs (Intel Xeon).", "RPBE search for the perfect crystal's volume, in the DFT code (2 atoms): 6 s on 8 vCPUs (AMD EPYC).", "RPBE single points on r²SCAN's structures, in the DFT code, 3 runs (132 atoms): 710 to 850 s each on 16 vCPUs (AMD EPYC 9755)."]}